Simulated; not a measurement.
{"formula": "Hf6Ge2B", "space_group": "P-62m", "property": "plasma frequency and Fermi velocity", "method": {"name": "r²SCAN", "program": "The DFT code and BoltzTraP2 26.3.1", "known_error": "In our tests on 28 metals, its plasma frequencies missed the measured ones by 13% in the median and were mostly too high, most of all in the magnets Fe and FeSn, at 1.7 and 2.6 times the measured."}, "notes": ["BoltzTraP2 interpolated the bands from 120 irreducible k-points. The sums over the Fermi surface are at 300 K, without spin–orbit coupling. The plasma frequency is Drude's, unscreened. All electrons are taken to have one mean free path λ, which isn't calculated. Correlations that make electrons heavier are left out."], "structure": {"cell": {"a": 7.279, "c": 3.57}, "sites": [["Hf", "3f", 0.2379, 0, 0], ["Hf", "3g", 0.597, 0, 0.5], ["Ge", "2c", "1/3", "2/3", 0], ["B", "1b", 0, 0, 0.5]], "relaxed_in": "r²SCAN", "starting_structure": "a guess, made by putting other elements into another crystal's structure, and relaxing or resizing it with learned potentials"}, "values": {"plasma_frequency_eV": 3.22, "rms_fermi_velocity_1e5_m_per_s": 4.26, "resistivity_times_mean_free_path_1e-16_ohm_m2": 20.4, "lowest_plasma_frequency_eV": 2.19, "highest_plasma_frequency_eV": 4.64, "resistivity_times_mean_free_path_along_best_axis_1e-16_ohm_m2": 9.91, "resistivity_times_mean_free_path_along_worst_axis_1e-16_ohm_m2": 43.4}, "ground_state": {"method": "r²SCAN", "program": "dft", "energy_above_hull_meV_per_atom": 24, "magnetic_order": "none"}, "notes_on_the_results": {"notes": ["The plasma frequency is 2.19 eV in the ab plane and 4.64 along c, with a root mean square of 3.22. On their own k-mesh, these sums have 0.40 states per eV and atom at the Fermi level.", "The resistivity times λ is 43.4 × 10⁻¹⁶ Ω m² in the ab plane and 9.91 along c, with a harmonic mean of 20.4."]}, "run_times": {"this_property": ["r²SCAN single point with band energies, 2 runs (9 atoms, 396 k-points): 36 s (bands at 56 k-points) and 62 s (bands at 120 k-points) on 4 vCPUs (Intel Xeon).", "r²SCAN single point with band energies (9 atoms, 396 k-points, bands at 320 k-points): 19 s on 16 vCPUs (AMD EPYC).", "BoltzTraP2, band interpolation and Boltzmann transport, 2 runs (9 atoms, 6 bands): 3 s (56 irreducible k-points) and 4 s (120 irreducible k-points) on 4 vCPUs (AMD EPYC).", "Together these used 12 vCPU-minutes."]}}